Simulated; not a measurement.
{"title": "Ordered monolayers of R–SH (R = phenyl) on bare θ-TaN(0001), ending in Ta", "method": "Plane-wave PAW DFT in VASP 6.6.1, at 0 K with no vibrations. rev-vdW-DF2 relaxed the structures, and r²SCAN+rVV10, optB88-vdW and BEEF-vdW are single points on those. The three vdW-DFs use VASP's recommended PAW datasets at 500 eV, and r²SCAN+rVV10 harder ones at 600 eV. The single points have real-space projectors, a dipole correction and on a metal a finer mesh of k-points than the relaxations. Smearing is Gaussian, of 0.15 eV on a metal and otherwise 0.03, and energies are extrapolated to none. At each density, rigid molecules with extended chains were packed from random starts, the learned potential PET-MAD-S with D3 relaxed and varied the best of those, and DFT relaxed the lowest few. The free molecule is the lowest of up to four conformers, with its chain extended. Further searches started with a ring lying flat on the face, and at each density also with an upright molecule beside it. That one had to stay bound to the face.", "known_errors": "This kind of calculation missed our marks against measured monolayers, each of which was compared at its measured density, or else at the one with the lowest energy per molecule. For 33 layers the change of work function was off by 0.5 to 0.6 eV (69 to 87%, by the functional), mostly too negative, which is about as poor as guessing one value. Only 8 of those were measured from a clean face, and there rev-vdW-DF2 was off by 0.4 eV (56%). The tilts of 22 were off by 23° (109%), mostly too large. The thicknesses of 13 were off by 18%, and the densities of 18 by 19%, both mostly too small. The energies are unchecked. A second, harder search of 55 random layers found a packing over 0.1 eV lower for 3 of them, by up to 0.3 eV (16%). It moved their changes of work function, which depend strongly on the packing, by about 0.14 eV (12%) on average, and by up to 1.6 eV. Finer k-points moved 16 layers' energies by at most 0.02 eV (0.3% on average). The layer is a perfect crystal with at most three molecules in its cell, on a flat face. So small a cell can space the heads unevenly, which overstates a layer's crowding. A real layer has disordered chains, domains and pinholes, and may rebuild the face, as thiolates do on Cu, Ag and Au by binding adatoms. The search started from the stated form of the head, with acidic protons free to move, so another form may be lower. No barrier to forming the layer, or to its falling apart, was calculated. The energies leave out the entropy that a gas loses on binding, and any solvent, so they don't by themselves say which density forms. ", "face": {"name": "bare θ-TaN(0001), ending in Ta", "made": "The slab was cut from the bulk crystal, with 7 atomic layers, and Ta outermost on both sides. The lowest 3 are held at the bulk's places. It keeps the lattice constants of r²SCAN+rVV10, and was relaxed again in each layer's own cell.", "caveat": "θ-TaN has the structure of WC, and isn't the usual hexagonal phase, ε. Barrier films are mostly cubic or amorphous.", "known_error": "The values are for the face as it was prepared, unless a doubt says otherwise."}, "molecule": {"formula": "C₆H₆S", "smiles": "Sc1ccccc1", "R": "phenyl"}, "equation": "R–SH → RS* + ½ H₂", "notation": "* marks what is on the face, and a negative energy is downhill from the clean face and the gas. A tilt is from the face's normal, and the thickness runs from the clean face's highest atom to each molecule's highest, both other than H, and is averaged over the cell's molecules. The change of work function is that of the vacuum level over the face, against that under the slab.", "layers": [{"molecules_per_nm²": 4.48, "area_per_molecule_Å²": 22.3, "molecules_in_the_cell": 2, "k_points": "6×7", "energy_per_area_in_rev-vdW-DF2_eV_per_nm²": -15.3, "work_function_of_the_clean_slab_eV": {"rev-vdW-DF2": 5.28, "r²SCAN+rVV10": 5.24, "optB88-vdW": 5.26, "BEEF-vdW": 5.25}, "tilt_of_each_tail_degrees": [91, 5], "thickness_Å": 4.3, "packings_relaxed_with_the_potential": 60, "DFT's_other_packings_above_it_eV_per_molecule": [0.4, 0.4, 0.4], "doubts": ["Some of these results are doubtful; see the notes after them."], "notes_on_the_results": {"doubts": ["A ring has leant over, and binds the metal through its own carbons, so its values are unlike an upright layer's, which in BEEF-vdW is often the lower."]}}, {"molecules_per_nm²": 3.84, "area_per_molecule_Å²": 26.0, "molecules_in_the_cell": 2, "k_points": "6×6", "energy_per_area_in_rev-vdW-DF2_eV_per_nm²": -14.7, "work_function_of_the_clean_slab_eV": {"rev-vdW-DF2": 5.28, "r²SCAN+rVV10": 5.24, "optB88-vdW": 5.26, "BEEF-vdW": 5.25}, "tilt_of_each_tail_degrees": [88, 7], "thickness_Å": 4.3, "each_molecule's_bonds_to_the_face_Å": ["S–Ta 2.42, S–Ta 2.47, S–Ta 2.53"], "packings_relaxed_with_the_potential": 59, "doubts": ["Some of these results are doubtful; see the notes after them."], "notes_on_the_results": {"doubts": ["A ring has leant over, and binds the metal through its own carbons, so its values are unlike an upright layer's, which in BEEF-vdW is often the lower."]}}, {"molecules_per_nm²": 3.36, "area_per_molecule_Å²": 29.7, "molecules_in_the_cell": 2, "k_points": "4×7", "energy_per_area_in_rev-vdW-DF2_eV_per_nm²": -14.2, "work_function_of_the_clean_slab_eV": {"rev-vdW-DF2": 5.27, "r²SCAN+rVV10": 5.24, "optB88-vdW": 5.26, "BEEF-vdW": 5.25}, "tilt_of_each_tail_degrees": [91, 18], "thickness_Å": 4.2, "each_molecule's_bonds_to_the_face_Å": ["C–Ta 2.18, C–Ta 2.18, C–Ta 2.20, C–Ta 2.43, C–Ta 2.45, S–Ta 2.50, C–Ta 2.51, C–Ta 2.52, S–Ta 2.53, S–Ta 2.54, C–Ta 2.58, C–Ta 2.61, C–Ta 2.65, C–Ta 2.71, C–Ta 2.96", "S–Ta 2.43, S–Ta 2.44, S–Ta 2.58"], "packings_relaxed_with_the_potential": 53, "doubts": ["Some of these results are doubtful; see the notes after them."], "notes_on_the_results": {"doubts": ["A ring has leant over, and binds the metal through its own carbons, so its values are unlike an upright layer's, which in BEEF-vdW is often the lower."]}}], "between_the_densities": {"molecules_per_nm²_with_the_lowest_energy_per_molecule": {"rev-vdW-DF2": 3.36, "r²SCAN+rVV10": 3.36, "optB88-vdW": 3.36, "BEEF-vdW": 3.36}, "one_density_is_within_0.05_eV_of_the_lowest_in_every_method": true, "note": "An added molecule's energy is a small difference between two layers, which magnifies their errors several times."}, "structure_of_one_layer": {"molecules_per_nm²": 4.48, "cell_Å": [[2.537, 7.325, 0.0], [-5.075, 2.93, 0.0], [0.0, 0.0, 36.0]], "atoms_Å": ["Ta 0.00 2.93 1.00 held", "N 0.85 4.39 2.44 held", "Ta 0.00 2.93 3.88 held", "N 0.85 4.39 5.33", "Ta -0.00 2.93 6.78", "N 0.86 4.40 8.22", "Ta 0.00 2.93 9.72", "Ta 0.00 5.86 1.00 held", "N 0.85 7.33 2.44 held", "Ta 0.00 5.86 3.88 held", "N 0.85 7.32 5.33", "Ta 0.00 5.86 6.77", "N 0.84 7.32 8.21", "Ta -0.01 5.84 9.65", "Ta -2.54 1.47 1.00 held", "N -1.69 2.93 2.44 held", "Ta -2.54 1.47 3.88 held", "N -1.69 2.93 5.33", "Ta -2.54 1.46 6.78", "N -1.69 2.93 8.21", "Ta -2.52 1.48 9.68", "Ta -2.54 4.39 1.00 held", "N -1.69 5.86 2.44 held", "Ta -2.54 4.39 3.88 held", "N -1.69 5.86 5.33", "Ta -2.54 4.39 6.78", "N -1.69 5.87 8.22", "Ta -2.53 4.40 9.70", "Ta -2.54 7.33 1.00 held", "N -1.69 8.79 2.44 held", "Ta -2.54 7.33 3.88 held", "N -1.69 8.79 5.33", "Ta -2.54 7.33 6.79", "N -1.70 8.78 8.23", "Ta -2.54 7.31 9.70", "Ta 0.00 0.00 1.00 held", "N -4.23 4.39 2.44 held", "Ta 0.00 0.00 3.88 held", "N -4.23 4.40 5.33", "Ta -0.00 0.00 6.78", "N -4.22 4.41 8.23", "Ta 0.00 0.03 9.68", "S 0.84 7.33 11.52", "C -0.07 5.78 11.82", "C -1.53 5.73 11.55", "C -2.26 4.49 11.87", "C -1.48 3.27 11.79", "C -0.04 3.24 11.90", "C 0.65 4.51 11.63", "H -2.05 6.60 11.97", "H -3.06 4.55 12.61", "H -1.96 2.40 12.26", "H 0.43 2.57 12.62", "H 1.63 4.54 12.09", "S -1.64 8.93 11.43", "C -1.61 9.05 13.24", "C -1.15 7.99 14.04", "C -1.17 8.13 15.43", "C -1.62 9.31 16.02", "C -2.07 10.36 15.22", "C -2.07 10.23 13.83", "H -0.78 7.06 13.60", "H -0.81 7.30 16.04", "H -1.63 9.41 17.11", "H -2.43 11.29 15.67", "H -2.44 11.04 13.20"]}, "run_times": ["rev-vdW-DF2 relaxation of a molecule in VASP, with the learned potential PET-MAD-S choosing the steps (13 atoms): 258 s on 32 vCPUs (AMD EPYC).", "single points of a molecule in VASP, in rev-vdW-DF2, optB88-vdW, BEEF-vdW (13 atoms): 193 s on 32 vCPUs (AMD EPYC).", "single points of a molecule in VASP, in r²SCAN+rVV10 (13 atoms): 223 s on 32 vCPUs (AMD EPYC).", "rev-vdW-DF2 relaxation of a molecule in VASP, with the learned potential PET-MAD-S choosing the steps (2 atoms): 160 s on 8 vCPUs (AMD EPYC).", "single points of a molecule in VASP, in rev-vdW-DF2, optB88-vdW, BEEF-vdW (2 atoms): 206 s on 8 vCPUs (AMD EPYC).", "single points of a molecule in VASP, in r²SCAN+rVV10 (2 atoms): 183 s on 8 vCPUs (AMD EPYC).", "search over packings with the learned potential PET-MAD-S and D3, 5 runs (66 to 80 atoms): 222 to 477 s each on 32 vCPUs (AMD EPYC, Intel Xeon).", "rev-vdW-DF2 relaxation in VASP, with the learned potential PET-MAD-S choosing the steps, 10 runs (56 to 80 atoms): 1,036 to 5,304 s each on 32 vCPUs (AMD EPYC, Intel Xeon).", "rev-vdW-DF2 relaxation in VASP, with the learned potential PET-MAD-S choosing the steps, 9 runs (28 to 49 atoms): 1,057 to 2,634 s each on 16 vCPUs (AMD EPYC).", "single points in VASP, in rev-vdW-DF2, optB88-vdW, BEEF-vdW, 4 runs (56 to 80 atoms): 2,581 to 4,452 s each on 32 vCPUs (AMD EPYC).", "single points in VASP, in r²SCAN+rVV10, 6 runs (42 to 80 atoms): 4,142 to 7,629 s each on 32 vCPUs (AMD EPYC, Intel Xeon).", "single points in VASP, in rev-vdW-DF2, with spin, 3 runs (66 to 80 atoms): 734 to 2,008 s each on 32 vCPUs (AMD EPYC, Intel Xeon).", "single points in VASP, in rev-vdW-DF2, optB88-vdW, BEEF-vdW, 2 runs (42 to 49 atoms): 3,064 to 8,924 s each on 16 vCPUs (AMD EPYC).", "search over packings with the learned potential PET-MAD-S and D3, 2 runs (40 atoms): 210 to 211 s each on 16 vCPUs (AMD EPYC, Intel Xeon)."]}